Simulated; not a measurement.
{"material": "P6₃/mmc Cr₂AlC(0001) on P6₃/m Ca₅P₃O₁₂F(0001)", "family": "metals on semiconductors and insulators", "design": {"substrate": "Ca5P3O12F", "film": "Cr2AlC", "fit": 1}, "method": "One abrupt interface between two stoichiometric slabs in vacuum, at 0 K, with the film strained to the substrate. Indices are on the axes of each space group's standard setting. Each crystal was relaxed beforehand in r²SCAN+rVV10 in VASP. The learned potential PET-MAD ranked its faces and endings, and with D3 chose the arrangement, and but for magnetic metals and some other magnets set the film's thinning and inner displacements and each slab's far face, which DFT holds as they are. r²SCAN+rVV10 in our DFT code (PAW, 480 eV, dipole correction) relaxed up to 6 Å on each side of the interface, and the same atoms of each slab alone, for up to three pairs of endings. The values are those of the pair with the highest work of separation less the cost of its two cuts, which is the potential's less what the bare slabs gain in DFT. Band edges are those of the unstrained bulk crystals in HSE06, plus any spin–orbit shift from r²SCAN in VASP, lined up by the atoms' potentials in each slab's middle, and followed to the interface along any field there.", "check_against_measurements": {"summary": "The barriers were compared with published measurements on 249 pairs, whatever face was measured and with a pair's two barriers related by its measured gap, and were 0.45 eV off for electrons and 0.53 for holes (root mean square), with the largest misses on wide gaps. Their differences between two substrates under one metal beat predicting none, though for electrons only narrowly without the gaps of over 5 eV, but those between two metals on one substrate didn't: they were 0.44 eV off against 0.38, though 70% of those measured at 0.2 eV or more had the right sign. The works were compared with those of 62 pairs, mostly from liquid drops on ceramics or glass and then raised by 28% (the median by which the solid metals' calculated surface energies exceed their liquids' measured surface tensions), and were 0.76 J/m² too high on average, most of all on nitrides, SiC and diamond, and their differences were worse than predicting none (1.04 against 0.54 J/m²). The dipole is unchecked. Where two metals' barriers were calculated to differ by 0.65 eV or more, the measured difference was typically a third of that, so a ranking of metals is the calculation's, and may not hold in real contacts. The 25 electron barriers that were calculated at 0.6 eV or less, with 1.5 eV or more for holes, were 0.5 eV too low on average. About a fifth of the library was added after this comparison: most of its magnets, ordered alloys and semimetals, every crystal of over 24 atoms, and those with Pr, Nd or a noble gas. Eleven electron barriers with those metals, seven of them Cr's, were then 0.77 eV off, or 0.43 without Cr on BN, which was 2.2 eV too low. Three more were stopped unfinished.", "properties": {"electron barrier": {"bar": "missed, with an error in a change of substrate of 0.63 eV, against a bar of 0.40 and 1.31 for predicting no change", "least_change_taken_as_resolved": "0.65 eV"}, "hole barrier": {"bar": "missed, with an error in a change of substrate of 0.80 eV, against a bar of 0.40 and 1.71 for predicting no change", "least_change_taken_as_resolved": "0.8 eV"}}, "failed": {"a barrier's change between two metals on one substrate": "an error of 0.44 eV, against a bar of 0.40 and 0.38 for predicting no change", "work of separation": "an error in a change of 1.04 J/m², against a bar of 0.45 and 0.54 for predicting no change"}}, "known_limit": "Against measurements of liquid metals on crystals with a gap, this method's works of separation did worse than predicting no change. They are those of ideal, clean faces, and can be many times the measured ones, above all on diamond, SiC and nitrides.", "warnings": ["Cr₂AlC is taken to have no magnetic order, and so has no spin here, whether or not r²SCAN would give it a moment.", "Only those faces of Ca₅P₃O₁₂F that have small cells were tried, so it may have one of lower energy.", "Nothing tests how far the two crystals would react in time, or whether this interface could be grown. Other faces, endings or oxygen contents can give very different values."], "caution": "Some of these results are doubtful; see the notes after them.", "substrate": {"formula": "Ca5P3O12F", "space_group": "P6_3/m", "lattice_lengths_A": [9.32, 9.32, 6.859], "face": "(0001)", "cells_in_the_ending": 1, "outer_planes_before_relaxing": "Ca, O₃ at 0.5 Å, Ca₃P₃O₆F at 1.7 Å, O₃ at 3.0 Å (the cut goes through a plane of Ca₂, and leaves it partly filled, with Ca)", "on_the_relaxed_bare_face": "each element's outermost atom lies at a depth of 0.0 Å for Ca, 0.2 Å for O, 1.3 Å for F and 1.4 Å for P", "hse06_gap_eV": 7.54, "r2scan_rvv10_gap_without_spin_orbit_coupling_eV": 6.38, "spin_orbit_coupling_included": false, "bare_ionisation_energy_eV": 7.17, "bare_electron_affinity_eV": -0.38}, "film": {"formula": "Cr2AlC", "space_group": "P6_3/mmc", "lattice_lengths_A": [2.824, 2.824, 12.603], "face": "(0001)", "cells_in_the_ending": 1, "outer_planes_before_relaxing": "Cr, C at 1.1 Å, Cr at 2.1 Å", "on_the_relaxed_bare_face": "each element's outermost atom lies at a depth of 0.0 Å for Cr, 1.1 Å for C and 4.3 Å for Al", "note": "The lattice lengths are the unstrained crystal's, and the bare levels the strained film's.", "bare_work_function_eV": 4.87}, "fit": "12 cells of Cr₂AlC(0001) on 1 of Ca₅P₃O₁₂F(0001), with [01-10] along [11-20], in 75.2 Å² and 222 atoms; the film is strained by −4.7% and −4.7% in the plane and +2.3% along its normal", "values": {"electron_barrier_eV": 3.12, "hole_barrier_eV": 4.42, "work_of_separation_J_per_m2": 0.65, "shortest_distance_across_A": 2.15, "interface_dipole_eV": 2.13}, "standard_errors": {}, "definitions": {"electron_barrier_eV": "The substrate's conduction edge less the Fermi level.", "hole_barrier_eV": "The Fermi level less the substrate's valence edge.", "work_of_separation_J_per_m2": "The energy to part the interface into two relaxed slabs, with the film still strained.", "shortest_distance_across_A": "The shortest distance between an atom of the substrate and one of the film.", "interface_dipole_eV": "How far joining raises the film's levels against the substrate's, from where a common vacuum level puts them."}, "search": ["the learned potential PET-MAD, with D3's dispersion, relaxed 32 placings of 2 pairs of endings, and has a work of separation of 0.36 J/m² for this one", "Ca₅P₃O₁₂F ends, before relaxing and in one cell of its face, in Ca, O₃ at 0.5 Å, Ca₃P₃O₆F at 1.7 Å, O₃ at 3.0 Å (the cut goes through a plane of Ca₂, and leaves it partly filled, with Ca)", "Cr₂AlC ends, before relaxing and in one cell of its face, in Cr, C at 1.1 Å, Cr at 2.1 Å"], "other_endings": ["in the same DFT with Cr₂AlC ending in Al, Cr at 2.1 Å, which ranks 0.21 J/m² behind: electron barrier 2.82 eV, hole barrier 4.73 eV, dipole +1.95 eV and work of separation 0.41 J/m², with a bare work function of 4.39 eV for Cr₂AlC and Al–O nearest across (its joined cell's furthest atom, of Al, moved 0.52 Å)"], "bonding": "shortest distance across 2.15 Å (Cr–O, the film's atom first); contacts within 1.17 times their covalent radii and 0.7 Å of both atoms' shortest: Cr–O 5.3 per nm² at 2.15–2.31 Å, Cr–Ca 4.0 per nm² at 2.48–3.64 Å", "structure": {"cell_A": [[9.32, 0.0, 0.0], [-4.66, 8.071, 0.0], [0.0, 0.0, 46.08]], "symbols": "Ca O O O Ca Ca Ca P P P O O O O O O F O O O Ca Ca O O O Ca Ca Ca P P P O O O O O O F O O O Ca Ca O O O Ca Ca Ca P P P O O O O O O F O O O Ca Ca O O O Ca Ca Ca P P P O O O O O O F O O O Ca Ca O O O Ca Ca Ca P P P O O O O O O F O O O Ca Ca O O O Ca Ca Ca P P P O O O O O O F O O O Ca Al Cr C Cr Al Cr C Cr Al Cr C Cr Al Cr C Cr Al Cr C Cr Al Cr C Cr Al Cr C Cr Al Cr C Cr Al Cr C Cr Al Cr C Cr Al Cr C Cr Al Cr C Cr Al Cr C Cr Al Cr C Cr Al Cr C Cr Al Cr C Cr Al Cr C Cr Al Cr C Cr Al Cr C Cr Al Cr C Cr Al Cr C Cr Al Cr C Cr Al Cr C Cr Al Cr C Cr", "substrate_atoms": 126, "positions_from_the_learned_potential_A": [[-0.0, 5.38, 6.66], [1.78, 7.11, 6.81], [0.6, 2.98, 6.81], [-2.39, 6.06, 6.81], [3.58, 6.06, 8.15], [2.27, 0.08, 8.15], [8.11, 1.94, 8.15], [-2.68, 5.19, 8.05], [1.51, 3.16, 8.05], [1.17, 7.8, 8.05], [2.84, 2.43, 7.95], [5.79, 1.25, 7.96], [5.34, 4.39, 7.96], [-0.25, 7.18, 8.21], [-1.43, 4.27, 8.22], [1.67, 4.7, 8.21], [9.32, 0.0, 7.92], [0.73, 2.65, 9.28], [-2.73, 6.12, 9.28], [1.99, 7.37, 9.29], [4.66, 2.69, 9.53], [0.0, 5.38, 9.87], [3.88, 5.35, 10.28], [7.36, 2.03, 10.28], [2.74, 0.69, 10.28], [1.09, 2.0, 11.5], [2.38, 8.01, 11.5], [-3.47, 6.12, 11.5], [7.32, 2.97, 11.49], [3.09, 4.85, 11.49], [3.57, 0.25, 11.49], [1.67, 5.43, 11.51], [-0.88, 6.8, 11.51], [-0.79, 3.91, 11.51], [4.92, 1.0, 11.45], [6.0, 3.76, 11.45], [3.06, 3.31, 11.45], [-4.66, 8.07, 11.52], [2.78, 0.69, 12.74], [3.87, 5.31, 12.74], [7.33, 2.06, 12.74], [0.0, 5.38, 13.21], [4.66, 2.69, 13.22], [1.88, 7.38, 13.69], [0.79, 2.76, 13.69], [-2.67, 6.01, 13.69], [3.57, 6.06, 14.93], [2.28, 0.06, 14.93], [8.13, 1.95, 14.93], [-2.66, 5.1, 14.93], [1.58, 3.22, 14.93], [1.09, 7.83, 14.93], [2.99, 2.63, 14.93], [5.54, 1.28, 14.93], [5.44, 4.16, 14.93], [-0.27, 7.09, 14.93], [-1.34, 4.3, 14.93], [1.61, 4.76, 14.93], [0.0, 0.0, 14.93], [0.79, 2.76, 16.17], [-2.67, 6.01, 16.17], [1.88, 7.38, 16.17], [4.66, 2.69, 16.64], [0.0, 5.38, 16.65], [3.87, 5.31, 17.12], [7.33, 2.06, 17.12], [2.78, 0.69, 17.12], [1.09, 2.01, 18.36], [2.38, 8.01, 18.36], [-3.47, 6.12, 18.36], [7.32, 2.97, 18.36], [3.08, 4.85, 18.36], [3.57, 0.24, 18.36], [1.67, 5.44, 18.36], [-0.88, 6.79, 18.36], [-0.78, 3.91, 18.36], [4.93, 0.98, 18.36], [6.0, 3.77, 18.36], [3.05, 3.31, 18.36], [0.0, 0.0, 18.36], [2.78, 0.69, 19.6], [3.87, 5.31, 19.6], [7.33, 2.06, 19.6], [0.0, 5.38, 20.07], [4.66, 2.69, 20.08], [1.88, 7.38, 20.55], [0.79, 2.76, 20.55], [-2.67, 6.01, 20.55], [3.59, 6.09, 21.74], [2.25, 0.04, 21.72], [8.14, 1.95, 21.78], [-2.67, 5.11, 21.8], [1.56, 3.21, 21.8], [1.13, 7.82, 21.82], [2.97, 2.6, 21.77], [5.65, 1.29, 21.83], [5.44, 4.16, 21.76], [-0.25, 7.13, 21.87], [-1.35, 4.31, 21.88], [1.63, 4.75, 21.84], [9.31, 0.02, 21.75], [0.77, 2.74, 23.03], [-2.75, 6.05, 23.01], [1.95, 7.37, 23.05], [4.61, 2.71, 23.31], [0.06, 5.37, 23.65], [3.98, 5.42, 23.97], [7.78, 1.74, 24.38], [2.53, 0.64, 23.96], [1.0, 1.98, 25.23], [2.29, 7.89, 25.37], [-3.38, 6.05, 25.22], [7.47, 2.94, 25.28], [3.16, 4.87, 25.13], [3.46, 0.2, 25.09], [1.85, 5.61, 25.32], [-1.07, 6.77, 25.18], [-0.63, 3.84, 25.35], [4.85, 0.88, 24.91], [6.2, 3.67, 24.81], [2.94, 3.35, 24.91], [4.62, 7.85, 26.02], [2.8, 0.83, 26.36], [4.13, 4.98, 26.35], [7.08, 2.36, 26.7], [4.64, 2.65, 26.35], [3.07, 2.3, 39.42], [2.28, 3.65, 37.25], [3.84, 3.65, 36.14], [3.06, 2.3, 35.01], [2.29, 3.67, 32.91], [3.04, 2.31, 30.88], [3.83, 3.7, 29.76], [2.29, 3.64, 28.63], [0.74, 6.34, 39.42], [-0.05, 7.68, 37.25], [1.51, 7.68, 36.14], [0.73, 6.34, 35.01], [-0.07, 7.68, 32.91], [0.72, 6.35, 30.82], [1.52, 7.71, 29.69], [-0.0, 7.71, 28.6], [0.74, 3.65, 39.42], [-0.05, 4.99, 37.25], [1.51, 4.99, 36.14], [0.73, 3.65, 35.01], [-0.05, 5.0, 32.9], [0.74, 3.65, 30.83], [1.5, 5.01, 29.7], [-0.02, 5.0, 28.55], [0.74, 0.96, 39.42], [-0.05, 2.3, 37.25], [1.51, 2.3, 36.14], [0.73, 0.96, 35.01], [-0.03, 2.29, 32.9], [0.75, 0.92, 30.75], [1.54, 2.28, 29.68], [0.02, 2.34, 28.58], [-1.59, 7.68, 39.42], [2.28, 0.96, 37.25], [3.84, 0.96, 36.14], [-1.6, 7.68, 35.01], [2.28, 0.95, 32.91], [-1.65, 7.66, 30.79], [3.81, 0.92, 29.77], [2.39, 0.96, 28.41], [-1.59, 4.99, 39.42], [-2.38, 6.34, 37.25], [-0.82, 6.34, 36.14], [-1.6, 4.99, 35.01], [-2.39, 6.33, 32.88], [-1.62, 4.99, 30.79], [-0.81, 6.33, 29.67], [-2.33, 6.29, 28.54], [7.73, 2.3, 39.42], [6.94, 3.65, 37.25], [-0.82, 3.65, 36.14], [7.72, 2.3, 35.01], [6.96, 3.64, 32.91], [7.77, 2.29, 30.83], [-0.81, 3.66, 29.68], [6.95, 3.56, 28.55], [5.4, 6.34, 39.42], [4.61, 7.68, 37.25], [-3.15, 7.68, 36.14], [5.39, 6.34, 35.01], [4.62, 7.68, 32.87], [5.38, 6.35, 30.69], [-3.15, 7.69, 29.52], [4.6, 7.73, 28.39], [5.4, 3.65, 39.42], [4.61, 4.99, 37.25], [6.17, 4.99, 36.14], [5.39, 3.65, 35.01], [4.62, 5.01, 32.9], [5.41, 3.7, 30.86], [6.15, 4.98, 29.59], [4.54, 4.98, 28.43], [5.4, 0.96, 39.42], [4.61, 2.3, 37.25], [6.17, 2.3, 36.14], [5.39, 0.96, 35.01], [4.62, 2.31, 32.92], [5.4, 0.94, 30.89], [6.19, 2.3, 29.8], [4.6, 2.29, 28.84], [3.07, 7.68, 39.42], [6.94, 0.96, 37.25], [8.5, 0.96, 36.14], [3.06, 7.68, 35.01], [6.96, 0.95, 32.91], [3.09, 7.7, 30.75], [8.52, 0.96, 29.6], [6.93, 1.05, 28.52], [3.07, 4.99, 39.42], [2.28, 6.34, 37.25], [3.84, 6.34, 36.14], [3.06, 4.99, 35.01], [2.28, 6.36, 32.9], [3.07, 5.05, 30.81], [3.84, 6.37, 29.54], [2.22, 6.36, 28.55]], "relaxed_positions_A": [[-0.0, 5.38, 6.66], [1.78, 7.11, 6.81], [0.6, 2.98, 6.81], [-2.39, 6.06, 6.81], [3.58, 6.06, 8.15], [2.27, 0.08, 8.15], [8.11, 1.94, 8.15], [-2.68, 5.19, 8.05], [1.51, 3.16, 8.05], [1.17, 7.8, 8.05], [2.84, 2.43, 7.95], [5.79, 1.25, 7.96], [5.34, 4.39, 7.96], [-0.25, 7.18, 8.21], [-1.43, 4.27, 8.22], [1.67, 4.7, 8.21], [9.32, 0.0, 7.92], [0.73, 2.65, 9.28], [-2.73, 6.12, 9.28], [1.99, 7.37, 9.29], [4.66, 2.69, 9.53], [0.0, 5.38, 9.87], [3.88, 5.35, 10.28], [7.36, 2.03, 10.28], [2.74, 0.69, 10.28], [1.09, 2.0, 11.5], [2.38, 8.01, 11.5], [-3.47, 6.12, 11.5], [7.32, 2.97, 11.49], [3.09, 4.85, 11.49], [3.57, 0.25, 11.49], [1.67, 5.43, 11.51], [-0.88, 6.8, 11.51], [-0.79, 3.91, 11.51], [4.92, 1.0, 11.45], [6.0, 3.76, 11.45], [3.06, 3.31, 11.45], [-4.66, 8.07, 11.52], [2.78, 0.69, 12.74], [3.87, 5.31, 12.74], [7.33, 2.06, 12.74], [0.0, 5.38, 13.21], [4.66, 2.69, 13.22], [1.88, 7.38, 13.69], [0.79, 2.76, 13.69], [-2.67, 6.01, 13.69], [3.57, 6.06, 14.93], [2.28, 0.06, 14.93], [8.13, 1.95, 14.93], [-2.66, 5.1, 14.93], [1.58, 3.22, 14.93], [1.09, 7.83, 14.93], [2.99, 2.63, 14.93], [5.54, 1.28, 14.93], [5.44, 4.16, 14.93], [-0.27, 7.09, 14.93], [-1.34, 4.3, 14.93], [1.61, 4.76, 14.93], [0.0, 0.0, 14.93], [0.79, 2.76, 16.17], [-2.67, 6.01, 16.17], [1.88, 7.38, 16.17], [4.66, 2.69, 16.64], [0.0, 5.38, 16.65], [3.87, 5.31, 17.12], [7.33, 2.06, 17.12], [2.78, 0.69, 17.12], [1.09, 2.01, 18.36], [2.38, 8.01, 18.36], [-3.47, 6.12, 18.36], [7.32, 2.97, 18.36], [3.08, 4.85, 18.36], [3.57, 0.24, 18.36], [1.67, 5.44, 18.36], [-0.88, 6.79, 18.36], [-0.78, 3.91, 18.36], [4.93, 0.98, 18.36], [6.0, 3.77, 18.36], [3.05, 3.31, 18.36], [0.0, 0.0, 18.36], [2.78, 0.69, 19.6], [3.87, 5.31, 19.6], [7.33, 2.06, 19.6], [0.0, 5.38, 20.07], [4.66, 2.69, 20.08], [1.88, 7.38, 20.55], [0.79, 2.76, 20.55], [-2.67, 6.01, 20.55], [3.6, 6.08, 21.78], [2.26, 0.04, 21.76], [8.13, 1.97, 21.83], [-2.68, 5.11, 21.81], [1.57, 3.22, 21.78], [1.12, 7.82, 21.82], [2.99, 2.62, 21.74], [5.63, 1.29, 21.84], [5.45, 4.14, 21.75], [-0.25, 7.11, 21.85], [-1.35, 4.33, 21.89], [1.63, 4.76, 21.81], [9.3, 0.04, 21.74], [0.79, 2.75, 23.02], [-2.79, 6.07, 22.99], [1.94, 7.36, 23.04], [4.57, 2.7, 23.36], [0.11, 5.39, 23.7], [3.96, 5.31, 23.97], [7.75, 1.79, 24.3], [2.68, 0.71, 23.93], [1.03, 1.92, 25.18], [2.38, 7.91, 25.3], [-3.38, 6.03, 25.22], [7.49, 2.97, 25.27], [3.16, 4.85, 25.2], [3.51, 0.21, 25.13], [1.87, 5.64, 25.36], [-1.08, 6.77, 25.18], [-0.6, 3.85, 25.32], [4.92, 0.86, 24.98], [6.2, 3.69, 24.84], [2.93, 3.33, 25.04], [4.69, 7.89, 25.49], [2.82, 0.82, 26.37], [4.14, 5.01, 26.4], [7.16, 2.37, 26.7], [4.72, 2.66, 26.39], [3.05, 2.31, 39.47], [2.27, 3.66, 37.31], [3.82, 3.66, 36.19], [3.04, 2.32, 35.06], [2.26, 3.67, 32.96], [3.01, 2.33, 30.88], [3.81, 3.7, 29.77], [2.27, 3.66, 28.65], [0.72, 6.35, 39.47], [-0.06, 7.7, 37.31], [1.49, 7.7, 36.19], [0.71, 6.35, 35.06], [-0.08, 7.69, 32.96], [0.71, 6.36, 30.83], [1.5, 7.71, 29.67], [-0.07, 7.73, 28.64], [0.72, 3.66, 39.47], [-0.06, 5.01, 37.31], [1.49, 5.01, 36.19], [0.71, 3.66, 35.06], [-0.07, 5.0, 32.94], [0.71, 3.65, 30.83], [1.49, 5.01, 29.71], [-0.06, 5.0, 28.61], [0.72, 0.97, 39.47], [-0.06, 2.32, 37.31], [1.49, 2.32, 36.19], [0.71, 0.97, 35.06], [-0.05, 2.31, 32.95], [0.72, 0.96, 30.79], [1.49, 2.29, 29.65], [-0.07, 2.33, 28.6], [-1.61, 7.7, 39.47], [2.27, 0.97, 37.31], [3.82, 0.97, 36.19], [-1.62, 7.7, 35.06], [2.26, 0.96, 32.96], [-1.65, 7.66, 30.86], [3.78, 0.93, 29.8], [2.34, 0.96, 28.5], [-1.61, 5.01, 39.47], [-2.39, 6.35, 37.31], [-0.84, 6.35, 36.19], [-1.62, 5.01, 35.06], [-2.41, 6.33, 32.95], [-1.64, 5.0, 30.81], [-0.84, 6.35, 29.69], [-2.36, 6.34, 28.59], [7.71, 2.31, 39.47], [6.93, 3.66, 37.31], [-0.84, 3.66, 36.19], [7.7, 2.32, 35.06], [6.93, 3.66, 32.96], [7.73, 2.31, 30.87], [-0.85, 3.66, 29.69], [6.94, 3.57, 28.57], [5.38, 6.35, 39.47], [4.6, 7.7, 37.31], [-3.17, 7.7, 36.19], [5.37, 6.35, 35.06], [4.6, 7.69, 32.93], [5.38, 6.35, 30.76], [-3.16, 7.71, 29.61], [4.59, 7.7, 28.54], [5.38, 3.66, 39.47], [4.6, 5.01, 37.31], [6.15, 5.01, 36.19], [5.37, 3.66, 35.06], [4.59, 5.02, 32.95], [5.39, 3.71, 30.86], [6.14, 4.99, 29.59], [4.54, 4.99, 28.51], [5.38, 0.97, 39.47], [4.6, 2.32, 37.31], [6.15, 2.32, 36.19], [5.37, 0.97, 35.06], [4.6, 2.32, 32.96], [5.39, 0.95, 30.89], [6.18, 2.32, 29.79], [4.57, 2.29, 28.84], [3.05, 7.7, 39.47], [6.93, 0.97, 37.31], [8.48, 0.97, 36.19], [3.04, 7.7, 35.06], [6.94, 0.96, 32.96], [3.06, 7.7, 30.8], [8.48, 0.97, 29.65], [6.92, 1.03, 28.57], [3.05, 5.01, 39.47], [2.27, 6.35, 37.31], [3.82, 6.35, 36.19], [3.04, 5.01, 35.06], [2.26, 6.36, 32.95], [3.04, 5.05, 30.85], [3.82, 6.35, 29.62], [2.24, 6.35, 28.59]], "largest_force_eV_per_A": 0.026}, "notes_on_the_results": {"warnings": ["Ca₅P₃O₁₂F's bare levels, and so the dipole, are those of its partly filled plane, and may be far from a real surface's. So may the line-up, where the crystals hardly bond."]}, "run_times": ["structure search with the learned potential PET-MAD and D3 (222 atoms): 809 s on 16 vCPUs (AMD EPYC).", "r²SCAN+rVV10 potentials and edges of a bulk crystal in our DFT code (42 atoms): 20 s on 16 vCPUs (AMD EPYC).", "HSE06 band edges of a bulk crystal in our DFT code (42 atoms): 17 s on 60 vCPUs (AMD EPYC).", "r²SCAN+rVV10 relaxation of a slab in our DFT code, 5 runs (96 to 222 atoms): 61 to 980 s each on 16 vCPUs (AMD EPYC, Intel Xeon).", "r²SCAN+rVV10 single point of a slab in our DFT code, 5 runs (96 to 222 atoms): 81 to 695 s each on 16 vCPUs (AMD EPYC)."]}